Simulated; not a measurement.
{"subject": "Segregation of S to the Σ7 (321)[-111] symmetric tilt boundary of Cu (fcc)", "series": ["Guests at the Σ7 (321)[-111] symmetric tilt boundary of Cu (fcc), in which the guest changes", "S at the grain boundaries of Cu (fcc), in which the boundary changes", "S at the Σ7 (321)[-111] symmetric tilt boundary of fcc metals, in which the host changes"], "method": "Plane-wave PAW r²SCAN, at a cutoff of 450 eV, with no spin–orbit coupling, zero-point energy or entropy. The periodic cell has 200 sites and one guest for every 0.96 nm² of the boundary, 9.1 Å from its images. Its size is fixed, and its second boundary, whose atoms are held, is 12.2 Å away. The learned potential PET-MAD proposed forms at the boundary from 78 starts. r²SCAN relaxed 8 of those forms, mostly the likeliest to be lowest. The perfect crystal, in a cell of 108 sites, was searched likewise. The starts had the guest both on sites and in holes, and an atom that it replaces goes to the perfect crystal. A guest beside a vacancy wasn't tried, and a large one may lie lower there. Relaxations ran to 0.015 eV/Å, looser than the program's default, on 4 k-points with a Gaussian smearing of 0.25 eV. Each energy is a single point on 26 k-points, at a smearing of 0.15 eV, with a search for lower electronic states, extrapolated to no smearing. In those the program solves a few k-points and interpolates to the rest, which isn't its default, and the search's trials take a coarser mesh. The other cells' meshes are about as dense. The other methods are such single points on r²SCAN's lowest structures, scaled to their own volume of Cu: PBEsol (360 eV, lengths × 0.9964) and RPBE (360 eV, lengths × 1.0269). Neighbours are an element's atoms up to 1.25 times as far as its nearest. A segregation energy is a form's energy less that of the guest's lowest form in the perfect crystal, so a negative one means that the boundary binds it. Whether the guest would dissolve or precipitate isn't tested.", "known_errors": "In our tests on 14 cases in metals, twice the area moved the lowest segregation energy by 0.04 eV on average (6% of the mean size, and at most 0.20 eV), and the change in the work of separation by 0.05 eV on average (5% of the mean size, and at most 0.39 eV). Harder searches on other potentials found a form over 0.05 eV lower, in the bulk or at the boundary, in none of 40 random cases, and on the faces in 1 of 40.", "lab_check": "This sort missed its lab check, of segregation energies in metals. Differences between guests' enthalpies in one metal were off by 0.43 eV, or 139% of their measured size. The median of three of our higher-energy boundaries stood for a polycrystal. Ours is the lowest site's energy at 0 K, while a measurement is made hot, and averages over many sites.", "clean_boundary": {"method": "r²SCAN", "crystal": "fcc", "sigma": 7, "disorientation_deg": 38.21, "energy_J_m2": 0.951, "excess_volume_A": 0.25, "work_of_separation_J_m2": 2.79, "roomiest_hole_radius_A": 1.97, "roomiest_hole_radius_in_the_bulk_A": 1.79, "repeat_in_coincidence_cells": 1, "found_by": "A search of 1,609 trials on interatomic potentials, ranked by the learned PET-MAD, varied the grains' slide, the boundary's number of atoms and its repeat, at the crystal's composition. r²SCAN relaxed the lowest candidates, and this is the lowest of those that ended soundly, or the simplest that ties with it."}, "in_the_perfect_crystal": [{"form": "in place of Cu", "r²SCAN": {"site_without_the_guest": {"neighbours": "12 Cu at a mean 2.53 Å", "Voronoi_volume_A3": 11.4}, "guest_to_neighbours_A": {"Cu": [2.55, 2.55, 2.55, 2.56, 2.56, 2.56, 2.56, 2.56, 2.57, 2.57, 2.57, 2.57]}, "guest_Voronoi_volume_A3": 11.9, "largest_move_of_the_host_A": 0.04, "guest_Bader_charge_e": -0.75}}, {"form": "interstitial", "r²SCAN": {"nearest_site_of_the_clean_cell_A": 1.5, "guest_to_neighbours_A": {"Cu": [2.08, 2.12, 2.13, 2.14, 2.16, 2.23]}, "guest_Voronoi_volume_A3": 9.6, "largest_move_of_the_host_A": 0.58, "guest_Bader_charge_e": -0.8, "above_the_lowest_eV": 1.96}}], "at_the_boundary": [{"form": "in place of Cu, 0.4 Å from the plane (the tightest site)", "such_places_per_nm2": 4.18, "r²SCAN": {"site_without_the_guest": {"neighbours": "10 Cu at a mean 2.47 Å", "Voronoi_volume_A3": 11.3}, "guest_to_neighbours_A": {"Cu": [2.29, 2.31, 2.32, 2.34, 2.36, 2.39, 2.43, 2.71]}, "guest_Voronoi_volume_A3": 11.4, "largest_move_of_the_host_A": 0.17, "guest_Bader_charge_e": -0.81, "segregation_energy_eV": -1.09}}, {"form": "in place of Cu, 0.7 Å from the plane", "such_places_per_nm2": 4.18, "r²SCAN": {"site_without_the_guest": {"neighbours": "11 Cu at a mean 2.52 Å", "Voronoi_volume_A3": 11.8}, "guest_to_neighbours_A": {"Cu": [2.33, 2.35, 2.37, 2.38, 2.43, 2.44, 2.47, 2.6, 2.73]}, "guest_Voronoi_volume_A3": 11.8, "largest_move_of_the_host_A": 0.26, "guest_Bader_charge_e": -0.79, "segregation_energy_eV": -0.85}}, {"form": "in place of Cu, 1.1 Å from the plane", "such_places_per_nm2": 4.18, "r²SCAN": {"site_without_the_guest": {"neighbours": "11 Cu at a mean 2.56 Å", "Voronoi_volume_A3": 12.2}, "guest_off_that_site_A": 0.53, "guest_to_neighbours_A": {"Cu": [2.3, 2.36, 2.36, 2.38, 2.39, 2.42, 2.58, 2.84]}, "guest_Voronoi_volume_A3": 12.5, "largest_move_of_the_host_A": 0.28, "guest_Bader_charge_e": -0.74, "segregation_energy_eV": -0.74}}, {"form": "in place of Cu, 1.7 Å from the plane", "such_places_per_nm2": 4.18, "r²SCAN": {"site_without_the_guest": {"neighbours": "11 Cu at a mean 2.50 Å", "Voronoi_volume_A3": 11.5}, "guest_to_neighbours_A": {"Cu": [2.26, 2.36, 2.36, 2.37, 2.39, 2.55, 2.6, 2.65, 2.7, 2.73]}, "guest_Voronoi_volume_A3": 11.7, "largest_move_of_the_host_A": 0.23, "guest_Bader_charge_e": -0.77, "segregation_energy_eV": -0.68}}, {"form": "in place of Cu, 0.5 Å from the plane", "such_places_per_nm2": 4.18, "r²SCAN": {"site_without_the_guest": {"neighbours": "12 Cu at a mean 2.59 Å", "Voronoi_volume_A3": 12.3}, "guest_off_that_site_A": 0.37, "guest_to_neighbours_A": {"Cu": [2.34, 2.39, 2.41, 2.42, 2.43, 2.48, 2.55, 2.71, 2.72]}, "guest_Voronoi_volume_A3": 12.5, "largest_move_of_the_host_A": 0.26, "guest_Bader_charge_e": -0.76, "segregation_energy_eV": -0.57}}, {"form": "in place of Cu, 1.7 Å from the plane", "such_places_per_nm2": 4.18, "r²SCAN": {"site_without_the_guest": {"neighbours": "11 Cu at a mean 2.50 Å", "Voronoi_volume_A3": 11.5}, "guest_to_neighbours_A": {"Cu": [2.32, 2.39, 2.44, 2.47, 2.47, 2.48, 2.5, 2.53, 2.67, 2.85]}, "guest_Voronoi_volume_A3": 11.9, "largest_move_of_the_host_A": 0.25, "guest_Bader_charge_e": -0.77, "segregation_energy_eV": -0.5}}, {"form": "in place of Cu, 0.8 Å from the plane (the roomiest site)", "such_places_per_nm2": 4.18, "r²SCAN": {"site_without_the_guest": {"neighbours": "12 Cu at a mean 2.64 Å", "Voronoi_volume_A3": 13.2}, "guest_off_that_site_A": 0.46, "guest_to_neighbours_A": {"Cu": [2.35, 2.37, 2.37, 2.44, 2.47, 2.54, 2.84, 2.92]}, "guest_Voronoi_volume_A3": 13.5, "largest_move_of_the_host_A": 0.23, "guest_Bader_charge_e": -0.7, "segregation_energy_eV": -0.45}}], "lowest_form": {"segregation_energy_eV": {"r²SCAN": -1.09, "PBEsol": -1.02, "RPBE": -0.91}, "agreement": "The methods agree on the sign. In r²SCAN, PBEsol and RPBE the boundary binds the guest. They span 0.18 eV, or 17% of the largest."}, "cohesion": {"method": "The cell is parted at the weakest cut that was found for the clean boundary (others may be as weak) by 13 Å of vacuum, with a dipole correction, and relaxed. The change in the work of separation is the guest's energy on the faces less that in its lowest form at the boundary (Rice and Wang's measure), so a positive one strengthens it and a negative one embrittles it. This is ideal brittle parting, with no plasticity, and it matters only as far as the guest gathers there. r²SCAN relaxed 3 of the potential's forms on the faces.", "lab_check": "This sort passed its lab check, of the sign of a guest's effect on cohesion in metals. Most of those measurements are loose, and the size of the change is unchecked.", "with_the_guest_in_its_lowest_form_on_or_just_under_either_face": {"form": "added, 0.5 Å beyond the outermost plane of a face", "r²SCAN": {"guest_to_neighbours_A": {"Cu": [2.33, 2.35, 2.42, 2.44, 2.47, 2.63]}, "largest_move_of_the_host_A": 0.09, "guest_Bader_charge_e": -0.76, "change_in_work_function_eV": 0.12, "segregation_energy_eV": -2.56}, "change_in_work_of_separation_eV_per_guest": {"r²SCAN": -1.47, "PBEsol": -1.35, "RPBE": -1.26}, "at_this_coverage": {"r²SCAN": {"J_m2": -0.25, "percent_of_the_clean_work": -8.8}}, "agreement": "The methods agree on the sign. In r²SCAN, PBEsol and RPBE it lowers the work of separation of the boundary. They span 0.21 eV, or 14% of the largest."}, "with_the_guest_left_where_that_cut_finds_it": {"form": "in place of Cu, in the outermost plane of a face", "r²SCAN": {"site_without_the_guest": {"neighbours": "6 Cu at a mean 2.45 Å"}, "guest_to_neighbours_A": {"Cu": [2.3, 2.35, 2.42, 2.43, 2.47, 2.64]}, "largest_move_of_the_host_A": 0.07, "guest_Bader_charge_e": -0.76, "change_in_work_function_eV": 0.09, "segregation_energy_eV": -2.56}, "change_in_work_of_separation_eV_per_guest": {"r²SCAN": -1.46, "PBEsol": -1.35, "RPBE": -1.26}, "at_this_coverage": {"r²SCAN": {"J_m2": -0.24, "percent_of_the_clean_work": -8.8}}, "agreement": "The methods agree on the sign. In r²SCAN, PBEsol and RPBE it lowers the work of this parting, which isn't the easiest. They span 0.20 eV, or 14% of the largest."}}, "structure": {"about": "The lowest form at the boundary, relaxed in r²SCAN, in Å, from the guest outwards. The boundary is normal to z.", "cell": [[8.258, -3.862, 0.0], [8.258, 7.724, 0.0], [0.0, 0.0, 24.392]], "atoms": "S 0.00 0.00 0.00; Cu -0.69 0.82 2.02; Cu -0.31 0.80 -2.15; Cu 1.79 -1.47 -0.07; Cu 1.99 1.18 -0.34; Cu -0.72 -1.76 1.40; Cu -0.32 -1.78 -1.57; Cu -0.35 2.40 -0.10; Cu -2.41 -0.35 -1.20; Cu 1.43 -0.54 2.42; Cu -2.78 -0.36 1.14; Cu 1.78 -0.59 -2.57; Cu -2.39 2.11 -1.66; Cu -2.32 -2.80 -0.40; Cu -2.75 2.05 1.52; Cu 1.38 1.90 2.95; Cu 3.59 -0.35 1.13; Cu 1.35 -2.97 2.11; Cu 1.50 3.49 1.10; Cu 1.77 1.86 -3.05; Cu -0.67 -0.86 3.85; Cu 3.82 -0.34 -1.24; Cu -0.69 3.34 2.28; Cu -0.29 -0.89 -3.99; Cu 1.74 3.52 -1.26; Cu 1.77 -3.04 -2.16; Cu -0.32 3.28 -2.52; Cu 1.78 -3.89 0.03; Cu -2.37 0.48 -3.56; Cu 3.46 2.04 1.55; Cu -2.35 -2.00 -3.02; Cu -0.58 -4.20 1.10; Cu -0.32 -4.23 -1.24; Cu -2.77 0.50 3.45; Cu -2.75 -1.96 2.94; Cu -4.32 1.12 -0.36; Cu 3.84 2.10 -1.67; Cu -0.69 1.65 4.34; Cu -4.52 -1.49 -0.08; Cu -0.30 1.61 -4.48; Cu -0.72 -3.33 3.42; Cu -0.30 -3.36 -3.55; Cu 3.44 0.51 3.48; Cu 3.44 -1.97 2.95; Cu -0.20 4.96 -0.38; Cu 1.37 0.26 4.84; Cu 1.37 -2.21 4.41; Cu -4.45 -0.57 -2.50; Cu 3.83 0.49 -3.58; Cu 1.76 0.23 -4.97; Cu 3.83 -2.00 -3.06; Cu 1.77 -2.25 -4.51; Cu 3.81 3.78 0.03; Cu -4.88 -0.53 2.34; Cu -2.36 2.98 -4.02; Cu -2.74 3.00 3.87; Cu -2.38 -4.44 -2.52; Cu -2.76 -4.37 2.29; Cu 1.35 4.37 3.45; Cu -4.42 -3.05 -2.16; Cu 1.76 4.36 -3.58; Cu 5.93 -0.06 0.03; Cu 5.53 0.88 2.11; Cu 3.45 3.01 3.88; Cu -2.35 -1.17 -5.44; Cu -4.82 -2.99 2.11; Cu -2.75 -1.13 5.33; Cu 1.38 2.73 5.33; Cu -0.69 -0.02 6.25; Cu 3.84 2.98 -4.02; Cu 5.84 2.38 -0.08; Cu 1.77 2.70 -5.45; Cu 5.92 0.82 -2.16; Cu -0.69 -2.50 5.81; Cu -0.70 4.12 4.82; Cu -0.29 -0.05 -6.39; Cu -0.30 4.09 -4.96; Cu 3.45 -1.14 5.34; Cu -0.30 -2.53 -5.94; Cu -2.36 1.33 -5.94; Cu -2.75 1.36 5.81; Cu -2.36 -3.63 -4.96; Cu -2.76 -3.60 4.82; Cu -4.43 0.23 -4.96; Cu -4.42 -2.24 -4.49; Cu 3.84 -1.17 -5.45; Cu -4.83 0.25 4.84; Cu -4.82 -2.20 4.39; Cu 3.44 1.36 5.82; Cu -6.51 -1.77 -1.63; Cu 1.37 -1.39 6.77; Cu 3.84 1.33 -5.95; Cu -0.69 2.47 6.73; Cu 5.51 1.67 4.39; Cu 1.77 -1.42 -6.88; Cu -6.90 -1.83 1.48; Cu -0.30 2.44 -6.86; Cu -0.69 -4.98 5.32; Cu -0.29 -5.02 -5.43; Cu 1.38 1.09 7.25; Cu 1.37 -3.89 6.26; Cu 5.90 1.62 -4.50; Cu 1.78 1.05 -7.38; Cu -6.48 -0.88 -4.00; Cu 1.78 -3.91 -6.39; Cu -6.89 -0.86 3.87; Cu 3.44 3.85 6.26; Cu -2.35 -0.36 -7.81; Cu -2.75 -0.31 7.70; Cu -2.75 -2.78 7.25; Cu -2.34 -2.81 -7.38; Cu -4.42 -1.42 -6.87; Cu 5.50 -0.02 6.26; Cu 7.57 1.91 2.93; Cu 3.84 3.82 -6.39; Cu -0.69 -1.67 8.20; Cu -4.82 -1.39 6.76; Cu 3.44 -0.31 7.71; Cu -0.30 -1.69 -8.34; Cu 1.37 3.55 7.71; Cu -4.41 1.05 -7.38; Cu -0.69 0.82 8.62; Cu 5.90 -0.05 -6.39; Cu 3.84 -0.36 -7.81; Cu 7.97 1.86 -3.05; Cu 1.78 3.50 -7.81; Cu -4.81 1.08 7.25; Cu -0.69 -4.17 7.71; Cu -0.69 4.95 7.23; Cu -0.27 0.80 -8.75; Cu -0.28 4.92 -7.38; Cu -0.29 -4.22 -7.81; Cu -2.76 2.20 8.19; Cu -2.36 2.17 -8.34; Cu 5.50 2.48 6.76; Cu -6.49 -2.53 -5.95; Cu 3.44 2.20 8.20; Cu 1.38 -3.04 8.63; Cu 1.37 -0.55 9.16; Cu -6.89 -2.51 5.81; Cu 5.90 2.44 -6.87; Cu 3.83 2.17 -8.34; Cu 1.80 -3.06 -8.75; Cu 1.78 -0.59 -9.26; Cu -0.70 3.31 9.14; Cu -0.29 3.27 -9.25; Cu 1.39 1.89 9.69; Cu 1.78 1.81 -9.92; Cu -4.40 -3.05 -8.75; Cu -2.73 -1.97 9.69; Cu 5.51 0.82 8.63; Cu -4.42 -0.59 -9.26; Cu -4.82 -3.04 8.63; Cu -4.82 -0.55 9.16; Cu -2.35 0.43 -10.09; Cu -2.35 -2.05 -9.92; Cu -2.77 0.50 10.04; Cu 3.46 -1.97 9.69; Cu -2.76 -4.41 9.16; Cu -2.35 -4.45 -9.26; Cu 5.93 0.81 -8.75; Cu -0.71 -3.37 10.04; Cu 3.43 0.49 10.04; Cu -0.69 -0.77 10.57; Cu -0.29 -3.43 -10.09; Cu -6.50 -1.69 -8.34; Cu -0.29 -0.72 -10.71; Cu 3.84 0.43 -10.09; Cu 3.84 -2.05 -9.92; Cu -6.89 -1.67 8.20; Cu 1.36 4.35 10.04; Cu -0.68 1.67 10.95; Cu 1.77 4.29 -10.09; Cu -0.42 1.68 -11.10; Cu 1.38 -2.19 10.95; Cu -2.75 3.09 10.57; Cu -2.35 3.14 -10.71; Cu 1.64 -2.18 -11.10; Cu 3.44 3.09 10.57; Cu 3.84 3.14 -10.71; Cu 1.27 0.20 11.82; Cu -4.81 -2.19 10.95; Cu -4.55 -2.18 -11.10; Cu 5.51 1.67 10.95; Cu -0.72 -2.51 -12.16; Cu 7.59 1.89 9.69; Cu -2.71 -1.08 12.11; Cu 1.42 2.78 12.11; Cu -0.80 4.06 11.82; Cu -6.48 -0.72 -10.71; Cu -2.79 1.35 -12.16; Cu 5.77 1.68 -11.10; Cu -6.88 -0.78 10.57; Cu 3.48 -1.08 12.11; Cu 3.41 1.35 -12.16; Cu -2.86 -3.66 11.82; Cu -4.93 0.20 11.82; Cu 7.97 1.81 -9.92; Cu -0.64 -4.95 12.11; Cu -6.92 -2.51 -12.16"}, "run_times": ["relaxations with the learned potential PET-MAD, which propose the guest's sites, 3 runs (108 to 200 atoms): 130 to 621 s each on 16 vCPUs (AMD EPYC, Intel Xeon).", "r²SCAN relaxation, 4 runs (108 to 109 atoms): 79 to 245 s each on 8 vCPUs (AMD EPYC).", "r²SCAN single point, with a search for lower electronic states, in the DFT code (108 atoms): 354 s on 16 vCPUs (AMD EPYC).", "r²SCAN single point, with a search for lower electronic states, in the DFT code, 13 runs (108 to 201 atoms): 29 to 114 s each on one H200.", "PBEsol stresses of the perfect crystal, for its lattice, in the DFT code (1 atoms): 4 s on 16 vCPUs (AMD EPYC).", "PBEsol single point, with a search for lower electronic states, in the DFT code, 2 runs (108 atoms): 319 to 324 s each on 8 vCPUs (AMD EPYC).", "RPBE stresses of the perfect crystal, for its lattice, in the DFT code (1 atoms): 5 s on 16 vCPUs (AMD EPYC).", "RPBE single point, with a search for lower electronic states, in the DFT code, 2 runs (108 atoms): 350 to 466 s each on 8 vCPUs (AMD EPYC).", "r²SCAN relaxation, 12 runs (200 to 201 atoms): 145 to 449 s each on 16 vCPUs (AMD EPYC, Intel Xeon).", "PBEsol single point, with a search for lower electronic states, in the DFT code, 5 runs (200 to 201 atoms): 28 to 40 s each on one H200.", "RPBE single point, with a search for lower electronic states, in the DFT code, 5 runs (200 to 201 atoms): 29 to 45 s each on one H200.", "r²SCAN relaxation, 4 runs (200 to 201 atoms): 12 to 15 s each on one H200."]}